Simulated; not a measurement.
{"material": "Pm-3m ZrIr₃(111) on P6₃/mmc MoTe₂(0001)", "family": "metals on semiconductors and insulators", "design": {"substrate": "MoTe2", "film": "ZrIr3", "fit": 1}, "method": "One abrupt interface between two stoichiometric slabs in vacuum, at 0 K, with the film strained to the substrate. Indices are on the axes of each space group's standard setting. Each crystal was relaxed beforehand in r²SCAN+rVV10 in VASP. The learned potential PET-MAD ranked its faces and endings, and with D3 chose the arrangement, and but for magnetic metals and some other magnets set the film's thinning and inner displacements and each slab's far face, which DFT holds as they are. r²SCAN+rVV10 in our DFT code (PAW, 480 eV, dipole correction) relaxed up to 6 Å on each side of the interface, and the same atoms of each slab alone, for up to three pairs of endings. The values are those of the pair with the highest work of separation less the cost of its two cuts, which is the potential's less what the bare slabs gain in DFT. Band edges are those of the unstrained bulk crystals in HSE06, plus any spin–orbit shift from r²SCAN in VASP, lined up by the atoms' potentials in each slab's middle, and followed to the interface along any field there.", "check_against_measurements": {"summary": "The barriers were compared with published measurements on 249 pairs, whatever face was measured and with a pair's two barriers related by its measured gap, and were 0.45 eV off for electrons and 0.53 for holes (root mean square), with the largest misses on wide gaps. Their differences between two substrates under one metal beat predicting none, though for electrons only narrowly without the gaps of over 5 eV, but those between two metals on one substrate didn't: they were 0.44 eV off against 0.38, though 70% of those measured at 0.2 eV or more had the right sign. The works were compared with those of 62 pairs, mostly from liquid drops on ceramics or glass and then raised by 28% (the median by which the solid metals' calculated surface energies exceed their liquids' measured surface tensions), and were 0.76 J/m² too high on average, most of all on nitrides, SiC and diamond, and their differences were worse than predicting none (1.04 against 0.54 J/m²). The dipole is unchecked. Where two metals' barriers were calculated to differ by 0.65 eV or more, the measured difference was typically a third of that, so a ranking of metals is the calculation's, and may not hold in real contacts. The 25 electron barriers that were calculated at 0.6 eV or less, with 1.5 eV or more for holes, were 0.5 eV too low on average. About a fifth of the library was added after this comparison: most of its magnets, ordered alloys and semimetals, every crystal of over 24 atoms, and those with Pr, Nd or a noble gas. Eleven electron barriers with those metals, seven of them Cr's, were then 0.77 eV off, or 0.43 without Cr on BN, which was 2.2 eV too low. Three more were stopped unfinished.", "properties": {"electron barrier": {"bar": "missed, with an error in a change of substrate of 0.63 eV, against a bar of 0.40 and 1.31 for predicting no change", "least_change_taken_as_resolved": "0.65 eV"}, "hole barrier": {"bar": "missed, with an error in a change of substrate of 0.80 eV, against a bar of 0.40 and 1.71 for predicting no change", "least_change_taken_as_resolved": "0.8 eV"}}, "failed": {"a barrier's change between two metals on one substrate": "an error of 0.44 eV, against a bar of 0.40 and 0.38 for predicting no change", "work of separation": "an error in a change of 1.04 J/m², against a bar of 0.45 and 0.54 for predicting no change"}}, "known_limit": "Against measurements of liquid metals on crystals with a gap, this method's works of separation did worse than predicting no change. They are those of ideal, clean faces, and can be many times the measured ones, above all on diamond, SiC and nitrides.", "warnings": ["Nothing tests how far the two crystals would react in time, or whether this interface could be grown. Other faces, endings or oxygen contents can give very different values."], "substrate": {"formula": "MoTe2", "space_group": "P6_3/mmc", "lattice_lengths_A": [3.546, 3.546, 14.239], "face": "(0001)", "cells_in_the_ending": 1, "outer_planes_before_relaxing": "Te, Mo at 1.8 Å", "on_the_relaxed_bare_face": "each element's outermost atom lies at a depth of 0.0 Å for Te and 1.8 Å for Mo", "hse06_gap_eV": 1.21, "r2scan_rvv10_gap_without_spin_orbit_coupling_eV": 0.9, "spin_orbit_coupling_included": true, "bare_ionisation_energy_eV": 5.14, "bare_electron_affinity_eV": 3.93}, "film": {"formula": "ZrIr3", "space_group": "Pm-3m", "lattice_lengths_A": [3.943, 3.943, 3.943], "face": "(111)", "cells_in_the_ending": 1, "outer_planes_before_relaxing": "ZrIr₃, ZrIr₃ at 2.3 Å", "on_the_relaxed_bare_face": "each element's outermost atom lies at a depth of 0.0 Å for Zr and 0.1 Å for Ir", "note": "The lattice lengths are the unstrained crystal's, and the bare levels the strained film's.", "bare_work_function_eV": 4.89}, "fit": "3 cells of ZrIr₃(111) on 7 of MoTe₂(0001), with [11-2] along [5-4-10], in 76.2 Å² and 156 atoms; the film is strained by −2.9% and −2.9% in the plane and +1.4% along its normal", "values": {"electron_barrier_eV": 0.38, "hole_barrier_eV": 0.83, "work_of_separation_J_per_m2": 1.43, "shortest_distance_across_A": 2.64, "interface_dipole_eV": 0.58}, "standard_errors": {}, "definitions": {"electron_barrier_eV": "The substrate's conduction edge less the Fermi level.", "hole_barrier_eV": "The Fermi level less the substrate's valence edge.", "work_of_separation_J_per_m2": "The energy to part the interface into two relaxed slabs, with the film still strained.", "shortest_distance_across_A": "The shortest distance between an atom of the substrate and one of the film.", "interface_dipole_eV": "How far joining raises the film's levels against the substrate's, from where a common vacuum level puts them."}, "search": ["the learned potential PET-MAD, with D3's dispersion, relaxed 32 placings, and has a work of separation of 1.76 J/m² for this one", "MoTe₂ ends, before relaxing and in one cell of its face, in Te, Mo at 1.8 Å", "ZrIr₃ ends, before relaxing and in one cell of its face, in ZrIr₃, ZrIr₃ at 2.3 Å"], "other_endings": [], "bonding": "shortest distance across 2.64 Å (Ir–Te, the film's atom first); contacts within 1.17 times their covalent radii and 0.7 Å of both atoms' shortest: Ir–Te 15.7 per nm² at 2.64–3.24 Å, Zr–Te 7.9 per nm² at 2.89–3.33 Å", "structure": {"cell_A": [[-1.773, 9.212, 0.0], [-7.092, -6.142, 0.0], [0.0, 0.0, 53.76]], "symbols": "Te Mo Te Te Mo Te Te Mo Te Te Mo Te Te Mo Te Te Mo Te Te Mo Te Te Mo Te Te Mo Te Te Mo Te Te Mo Te Te Mo Te Te Mo Te Te Mo Te Te Mo Te Te Mo Te Te Mo Te Te Mo Te Te Mo Te Te Mo Te Te Mo Te Te Mo Te Te Mo Te Te Mo Te Te Mo Te Te Mo Te Te Mo Te Te Mo Te Zr Ir Ir Ir Zr Ir Ir Ir Zr Ir Ir Ir Zr Ir Ir Ir Zr Ir Ir Ir Zr Ir Ir Ir Zr Ir Ir Ir Zr Ir Ir Ir Zr Ir Ir Ir Zr Ir Ir Ir Zr Ir Ir Ir Zr Ir Ir Ir Zr Ir Ir Ir Zr Ir Ir Ir Zr Ir Ir Ir Zr Ir Ir Ir Zr Ir Ir Ir Zr Ir Ir Ir", "substrate_atoms": 84, "positions_from_the_learned_potential_A": [[-3.55, -2.05, 7.45], [-5.33, -1.02, 9.24], [-3.55, -2.05, 11.04], [-5.32, -1.02, 14.52], [-3.55, -2.05, 16.31], [-5.32, -1.02, 18.11], [-3.55, -2.05, 21.64], [-5.32, -1.02, 23.43], [-3.55, -2.05, 25.23], [-5.32, -1.03, 28.69], [-3.47, -2.09, 30.43], [-5.32, -1.04, 32.04], [-5.32, 1.02, 7.45], [-7.1, 2.05, 9.24], [-5.32, 1.02, 11.04], [-7.09, 2.05, 14.52], [-5.32, 1.02, 16.31], [-7.09, 2.05, 18.11], [-5.32, 1.02, 21.64], [-7.09, 2.05, 23.43], [-5.32, 1.02, 25.23], [-7.13, 2.04, 28.71], [-5.34, 1.11, 30.45], [-7.04, 1.99, 32.4], [-1.78, 1.02, 7.45], [-3.55, 2.05, 9.24], [-1.78, 1.02, 11.04], [-3.55, 2.05, 14.52], [-1.77, 1.02, 16.31], [-3.55, 2.05, 18.11], [-1.77, 1.02, 21.64], [-3.55, 2.05, 23.43], [-1.77, 1.02, 25.23], [-3.51, 2.06, 28.73], [-1.77, 1.01, 30.54], [-3.58, 1.97, 32.36], [-3.55, 4.09, 7.45], [-5.33, 5.12, 9.24], [-3.55, 4.09, 11.04], [-5.32, 5.12, 14.52], [-3.55, 4.09, 16.31], [-5.32, 5.12, 18.11], [-3.55, 4.09, 21.64], [-5.32, 5.12, 23.43], [-3.55, 4.09, 25.23], [-5.3, 5.04, 28.72], [-3.55, 4.06, 30.58], [-5.34, 5.17, 32.31], [-7.1, 4.09, 7.45], [-7.1, -4.09, 9.24], [-7.1, 4.09, 11.04], [-7.09, -4.09, 14.52], [-7.09, 4.09, 16.31], [-7.09, -4.09, 18.11], [-7.09, 4.09, 21.64], [-7.09, -4.09, 23.43], [-7.09, 4.09, 25.23], [-7.09, -4.16, 28.7], [-7.09, 4.06, 30.53], [-7.06, -4.07, 32.32], [-7.1, -2.05, 7.45], [-1.78, 5.12, 9.24], [-7.1, -2.05, 11.04], [-1.77, 5.12, 14.52], [-7.09, -2.05, 16.31], [-1.77, 5.12, 18.11], [-7.09, -2.05, 21.64], [-1.77, 5.12, 23.43], [-7.09, -2.05, 25.23], [-1.83, 5.12, 28.73], [-7.17, -2.12, 30.44], [-1.72, 5.07, 32.36], [-1.78, 7.17, 7.45], [-1.78, -1.02, 9.24], [-1.78, 7.16, 11.04], [-1.77, -1.02, 14.52], [-1.77, 7.17, 16.31], [-1.77, -1.02, 18.11], [-1.77, 7.17, 21.64], [-1.77, -1.02, 23.43], [-1.77, 7.17, 25.23], [-1.72, -1.02, 28.71], [-1.76, 7.15, 30.56], [-1.84, -1.05, 32.33], [-6.55, 4.98, 46.31], [-3.01, 8.04, 46.29], [-3.89, -1.68, 46.29], [-3.89, 5.49, 46.29], [-4.19, 7.03, 44.05], [-7.74, 3.96, 44.03], [-5.08, 4.47, 44.03], [-5.08, -2.7, 44.03], [-5.37, -1.16, 41.74], [-5.37, 6.0, 41.74], [-6.26, -3.72, 41.74], [-2.72, -0.65, 41.74], [-6.55, 4.98, 39.45], [-3.01, 8.05, 39.43], [-3.9, -1.68, 39.43], [-3.89, 5.49, 39.43], [-4.2, 7.03, 37.14], [-7.73, 3.96, 37.14], [-5.07, 4.46, 37.12], [-5.08, -2.7, 37.12], [-5.37, -1.16, 34.88], [-5.39, 5.97, 34.85], [-6.26, -3.73, 34.83], [-2.7, -0.65, 34.83], [-1.23, 6.0, 46.31], [-4.78, 2.93, 46.29], [-7.44, 2.41, 46.29], [-5.67, 0.37, 46.29], [-5.97, 1.91, 44.05], [-2.42, 4.98, 44.03], [-6.85, -0.65, 44.03], [-1.53, 7.53, 44.03], [-1.83, 9.07, 41.74], [-7.15, 0.88, 41.74], [-2.71, 6.51, 41.74], [-6.26, 3.44, 41.74], [-1.23, 6.0, 39.46], [-4.78, 2.93, 39.43], [-7.44, 2.42, 39.44], [-5.67, 0.37, 39.43], [-5.96, 1.91, 37.14], [-2.42, 4.97, 37.13], [-6.85, -0.65, 37.13], [-1.53, 7.53, 37.15], [-1.83, 9.07, 34.92], [-7.14, 0.88, 34.86], [-2.72, 6.51, 34.91], [-6.26, 3.43, 34.89], [-3.01, 0.88, 46.31], [-6.55, -2.19, 46.29], [-2.12, 3.44, 46.29], [-0.35, 1.4, 46.29], [-0.65, 2.93, 44.05], [-4.19, -0.14, 44.03], [-1.53, 0.37, 44.03], [-3.3, 2.42, 44.03], [-3.6, 3.95, 41.74], [-1.83, 1.91, 41.74], [-4.49, 1.4, 41.74], [-0.94, 4.47, 41.74], [-3.01, 0.88, 39.46], [-6.55, -2.19, 39.44], [-2.12, 3.44, 39.43], [-0.35, 1.39, 39.43], [-0.64, 2.93, 37.14], [-4.19, -0.14, 37.12], [-1.53, 0.37, 37.15], [-3.3, 2.42, 37.13], [-3.6, 3.96, 34.84], [-1.82, 1.92, 34.92], [-4.45, 1.39, 34.88], [-0.95, 4.5, 34.87]], "relaxed_positions_A": [[-3.55, -2.05, 7.45], [-5.33, -1.02, 9.24], [-3.55, -2.05, 11.04], [-5.32, -1.02, 14.52], [-3.55, -2.05, 16.31], [-5.32, -1.02, 18.11], [-3.55, -2.05, 21.64], [-5.32, -1.02, 23.43], [-3.55, -2.05, 25.23], [-5.33, -1.05, 28.65], [-3.5, -2.1, 30.42], [-5.34, -1.06, 32.04], [-5.32, 1.02, 7.45], [-7.1, 2.05, 9.24], [-5.32, 1.02, 11.04], [-7.09, 2.05, 14.52], [-5.32, 1.02, 16.31], [-7.09, 2.05, 18.11], [-5.32, 1.02, 21.64], [-7.09, 2.05, 23.43], [-5.32, 1.02, 25.23], [-7.14, 2.02, 28.7], [-5.35, 1.05, 30.43], [-7.07, 1.95, 32.38], [-1.78, 1.02, 7.45], [-3.55, 2.05, 9.24], [-1.78, 1.02, 11.04], [-3.55, 2.05, 14.52], [-1.77, 1.02, 16.31], [-3.55, 2.05, 18.11], [-1.77, 1.02, 21.64], [-3.55, 2.05, 23.43], [-1.77, 1.02, 25.23], [-3.52, 2.04, 28.72], [-1.78, 0.99, 30.53], [-3.61, 1.96, 32.34], [-3.55, 4.09, 7.45], [-5.33, 5.12, 9.24], [-3.55, 4.09, 11.04], [-5.32, 5.12, 14.52], [-3.55, 4.09, 16.31], [-5.32, 5.12, 18.11], [-3.55, 4.09, 21.64], [-5.32, 5.12, 23.43], [-3.55, 4.09, 25.23], [-5.33, 5.03, 28.71], [-3.56, 4.06, 30.56], [-5.35, 5.15, 32.32], [-7.1, 4.09, 7.45], [-7.1, -4.09, 9.24], [-7.1, 4.09, 11.04], [-7.09, -4.09, 14.52], [-7.09, 4.09, 16.31], [-7.09, -4.09, 18.11], [-7.09, 4.09, 21.64], [-7.09, -4.09, 23.43], [-7.09, 4.09, 25.23], [-7.09, -4.17, 28.7], [-7.1, 4.04, 30.53], [-7.05, -4.08, 32.32], [-7.1, -2.05, 7.45], [-1.78, 5.12, 9.24], [-7.1, -2.05, 11.04], [-1.77, 5.12, 14.52], [-7.09, -2.05, 16.31], [-1.77, 5.12, 18.11], [-7.09, -2.05, 21.64], [-1.77, 5.12, 23.43], [-7.09, -2.05, 25.23], [-1.84, 5.11, 28.72], [-7.15, -2.12, 30.42], [-1.73, 5.06, 32.34], [-1.78, 7.17, 7.45], [-1.78, -1.02, 9.24], [-1.78, 7.16, 11.04], [-1.77, -1.02, 14.52], [-1.77, 7.17, 16.31], [-1.77, -1.02, 18.11], [-1.77, 7.17, 21.64], [-1.77, -1.02, 23.43], [-1.77, 7.17, 25.23], [-1.75, -1.03, 28.7], [-1.79, 7.14, 30.54], [-1.87, -1.05, 32.34], [-6.54, 4.98, 46.34], [-3.0, 8.05, 46.33], [-3.88, -1.67, 46.33], [-3.89, 5.5, 46.33], [-4.18, 7.03, 44.09], [-7.73, 3.96, 44.07], [-5.07, 4.47, 44.07], [-5.07, -2.69, 44.07], [-5.37, -1.16, 41.78], [-5.36, 6.01, 41.78], [-6.25, -3.72, 41.78], [-2.71, -0.64, 41.78], [-6.54, 4.99, 39.48], [-3.0, 8.05, 39.46], [-3.89, -1.67, 39.46], [-3.89, 5.5, 39.46], [-4.18, 7.03, 37.15], [-7.72, 3.96, 37.17], [-5.06, 4.47, 37.16], [-5.07, -2.69, 37.14], [-5.35, -1.15, 34.92], [-5.39, 5.97, 34.86], [-6.26, -3.72, 34.81], [-2.69, -0.64, 34.83], [-1.22, 6.01, 46.34], [-4.77, 2.93, 46.33], [-7.43, 2.42, 46.33], [-5.66, 0.38, 46.33], [-5.96, 1.92, 44.09], [-2.41, 4.99, 44.07], [-6.84, -0.64, 44.07], [-1.52, 7.54, 44.07], [-1.82, 9.08, 41.78], [-7.14, 0.89, 41.78], [-2.71, 6.52, 41.78], [-6.25, 3.45, 41.78], [-1.22, 6.01, 39.49], [-4.77, 2.93, 39.46], [-7.43, 2.42, 39.46], [-5.66, 0.38, 39.46], [-5.95, 1.91, 37.15], [-2.42, 4.98, 37.17], [-6.83, -0.64, 37.15], [-1.52, 7.55, 37.18], [-1.81, 9.08, 34.96], [-7.13, 0.89, 34.86], [-2.72, 6.52, 34.93], [-6.23, 3.43, 34.92], [-3.0, 0.89, 46.34], [-6.55, -2.19, 46.33], [-2.11, 3.44, 46.33], [-0.34, 1.4, 46.33], [-0.64, 2.94, 44.09], [-4.18, -0.13, 44.07], [-1.52, 0.38, 44.07], [-3.3, 2.42, 44.07], [-3.59, 3.96, 41.78], [-1.82, 1.92, 41.78], [-4.48, 1.4, 41.78], [-0.93, 4.47, 41.78], [-3.0, 0.89, 39.48], [-6.55, -2.18, 39.46], [-2.11, 3.45, 39.46], [-0.34, 1.41, 39.46], [-0.62, 2.94, 37.15], [-4.17, -0.14, 37.15], [-1.52, 0.38, 37.17], [-3.29, 2.44, 37.16], [-3.58, 3.96, 34.88], [-1.81, 1.94, 34.94], [-4.42, 1.41, 34.87], [-0.95, 4.52, 34.87]], "largest_force_eV_per_A": 0.032}, "run_times": ["structure search with the learned potential PET-MAD and D3 (156 atoms): 251 s on 16 vCPUs (AMD EPYC).", "r²SCAN+rVV10 potentials and edges of a bulk crystal in our DFT code (6 atoms): 4 s on 16 vCPUs (AMD EPYC).", "HSE06 band edges of a bulk crystal in our DFT code (6 atoms): 31 s on 16 vCPUs (Intel Xeon).", "r²SCAN+rVV10 relaxation of a slab in our DFT code, 3 runs (72 to 156 atoms): 56 to 1,052 s each on 16 vCPUs (Intel Xeon).", "r²SCAN+rVV10 single point of a slab in our DFT code (156 atoms): 311 s on 60 vCPUs (Intel Xeon).", "r²SCAN+rVV10 single point of a slab in our DFT code, 2 runs (72 to 84 atoms): 130 to 138 s each on 16 vCPUs (AMD EPYC, Intel Xeon)."]}